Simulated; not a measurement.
{"material": "Cmc2₁ Si₂N₂O(010) on R-3m YOF(0001)", "family": "junctions of semiconductors and insulators", "design": {"substrate": "YOF", "film": "Si2N2O", "fit": 1}, "method": "One abrupt interface between two stoichiometric slabs in vacuum, at 0 K, with the film strained to the substrate. Each crystal was relaxed beforehand in r²SCAN+rVV10 in VASP. The learned potential PET-MAD ranked its faces and endings, and with D3 chose the arrangement, and but for a ferromagnet set the film's thinning and inner displacements and each slab's far face, which DFT holds as they are. r²SCAN+rVV10 in our DFT code (PAW, 480 eV, dipole correction) relaxed up to 6 Å on each side of the interface, and the same atoms of each slab alone, for up to three pairs of endings. The values are those of the pair with the highest work of separation less what its two cuts cost in the potential. Band edges are those of the unstrained bulk crystals in HSE06, plus any spin–orbit shift from r²SCAN in VASP, lined up by the atoms' potentials in each slab's middle, and followed to the interface along any field there.", "check_against_measurements": {"summary": "The valence offsets were compared with published measurements on 103 pairs, whatever face was measured, and the conduction offsets on 40, many of them derived from measured gaps. They were 0.91 and 0.93 eV off (root mean square). Half of the valence offsets were within 0.38 eV, but 19 missed by over 1 eV, and the worst by 3.9 eV. Sorted afterwards, those with a face that is said to be made neutral by a partly filled plane, or with a warning of a field, did no better than predicting no change, and those with a gap of over 6 eV were about 1.2 eV off. The work and the dipole are unchecked. About a fifth of the library was added after this comparison: most of its magnets, ordered alloys and semimetals, every crystal of over 24 atoms, and those with Pr, Nd or a noble gas.", "properties": {"valence offset": {"bar": "missed, with a mean error in a change of 0.92 eV, against a bar of 0.35 and 1.76 for predicting no change", "least_change_taken_as_resolved": "0.95 eV"}, "conduction offset": {"bar": "missed, with a mean error in a change of 0.70 eV, against a bar of 0.35 and 1.42 for predicting no change", "least_change_taken_as_resolved": "0.95 eV"}}}, "known_limit": "Where a line on other endings gives only their values, their warnings weren't printed. Such an ending may have a field, charge in its bands, next to no gap or rearranged atoms, as about half of those in a test of junctions did. Our DFT code often warns that a k-mesh, which is shifted off Γ, lacks the crystal's symmetry. For 107 bulk crystals with that warning, the HSE06 gaps were within 0.1 eV of VASP's. Its effect on the slabs is untested.", "warnings": ["Nothing tests whether the two crystals would react, or whether this interface could be grown. Other faces, endings or oxygen contents can give very different values."], "caution": "Some of these results are doubtful; see the notes after them.", "substrate": {"formula": "YOF", "space_group": "R-3m", "lattice_lengths_A": [3.786, 3.786, 18.832], "face": "(0001)", "cells_in_the_ending": 1, "outer_planes_before_relaxing": "F, Y at 1.0 Å, O at 1.6 Å", "hse06_gap_eV": 6.66, "spin_orbit_coupling_included": true, "bare_ionisation_energy_eV": 7.53, "bare_electron_affinity_eV": 0.87}, "film": {"formula": "Si2N2O", "space_group": "Cmc2_1", "lattice_lengths_A": [8.874, 5.489, 4.849], "face": "(010)", "cells_in_the_ending": 1, "outer_planes_before_relaxing": "Si₂N₂, O at 0.5 Å, O at 0.9 Å, Si₂N₂ at 1.3 Å", "hse06_gap_eV": 6.65, "spin_orbit_coupling_included": false, "bare_ionisation_energy_eV": 7.88, "bare_electron_affinity_eV": 1.23}, "fit": "2 cells of Si₂N₂O(010) on 7 of YOF(0001), with [10-1] along [41-50], in 86.9 Å² and 266 atoms; the film is strained by +3.3% and −2.2% in the plane and +0.1% along its normal", "values": {"valence_offset_eV": 1.52, "conduction_offset_eV": 1.52, "work_of_separation_J_per_m2": 1.36, "shortest_distance_across_A": 1.66, "interface_dipole_eV": 1.87, "alignment": "staggered (type II), with the lower conduction edge in YOF and the higher valence edge in Si₂N₂O"}, "standard_errors": {}, "definitions": {"valence_offset_eV": "The film's valence edge less the substrate's.", "conduction_offset_eV": "The film's conduction edge less the substrate's.", "work_of_separation_J_per_m2": "The energy to part the interface into two relaxed slabs, with the film still strained.", "shortest_distance_across_A": "The shortest distance between an atom of the substrate and one of the film.", "interface_dipole_eV": "How far joining raises the film's levels against the substrate's, from where a common vacuum level puts them."}, "search": ["the learned potential PET-MAD, with D3's dispersion, relaxed 32 placings of 2 pairs of endings, and has a work of separation of 1.44 J/m² for this one", "YOF ends, before relaxing and in one cell of its face, in F, Y at 1.0 Å, O at 1.6 Å", "Si₂N₂O ends, before relaxing and in one cell of its face, in Si₂N₂, O at 0.5 Å, O at 0.9 Å, Si₂N₂ at 1.3 Å"], "other_endings": ["in the same DFT with Si₂N₂O ending in O, Si₂N₂ at 0.4 Å, Si₂N₂ at 1.9 Å, O at 2.3 Å, which ranks 0.16 J/m² behind: valence offset +1.88 eV, conduction offset +1.87 eV, dipole +1.80 eV and work of separation 1.39 J/m²"], "bonding": "shortest distance across 1.66 Å (Si–F, the film's atom first); contacts within 1.17 times their covalent radii and 0.7 Å of both atoms' shortest: Si–F 4.6 per nm² at 1.66–1.76 Å, N–Y 4.6 per nm² at 2.45–2.81 Å, O–Y 1.2 per nm² at 2.61 Å", "structure": {"cell_A": [[-1.893, 9.836, 0.0], [-7.572, -6.558, 0.0], [0.0, 0.0, 50.4]], "symbols": "F Y O O Y F F Y O O Y F F Y O O Y F F Y O O Y F F Y O O Y F F Y O O Y F F Y O O Y F F Y O O Y F F Y O O Y F F Y O O Y F F Y O O Y F F Y O O Y F F Y O O Y F F Y O O Y F F Y O O Y F F Y O O Y F F Y O O Y F F Y O O Y F F Y O O Y F F Y O O Y F F Y O O Y F N N Si Si O O Si Si N N N N Si Si O O Si Si N N N N Si Si O O Si Si N N N N Si Si O O Si Si N N N N Si Si O O Si Si N N N N Si Si O O Si Si N N N N Si Si O O Si Si N N N N Si Si O O Si Si N N N N Si Si O O Si Si N N N N Si Si O O Si Si N N N N Si Si O O Si Si N N N N Si Si O O Si Si N N N N Si Si O O Si Si N N N N Si Si O O Si Si N N", "substrate_atoms": 126, "positions_from_the_learned_potential_A": [[-3.78, -2.18, 6.6], [-5.68, -1.09, 7.66], [-5.68, -3.28, 8.23], [-5.68, -1.09, 9.92], [-7.57, 0.0, 10.48], [-3.79, -2.19, 11.54], [-3.79, -0.0, 12.9], [-3.79, -2.19, 13.94], [-5.68, -1.09, 14.5], [-3.79, -2.19, 16.22], [-5.68, -1.09, 16.77], [-5.68, -3.28, 17.82], [-5.69, -1.1, 19.2], [-7.6, 0.01, 20.25], [-3.78, -2.25, 20.74], [-3.82, -0.06, 22.36], [-3.68, -2.26, 22.93], [-4.38, -0.78, 24.58], [-5.68, 1.1, 6.6], [-7.57, 2.19, 7.66], [-7.57, 0.0, 8.23], [-7.57, 2.19, 9.92], [-0.0, 0.0, 10.48], [-5.68, 1.09, 11.54], [-5.68, 3.28, 12.9], [-5.68, 1.09, 13.94], [-7.57, 2.19, 14.5], [-5.68, 1.09, 16.22], [-7.57, 2.19, 16.77], [-7.57, 0.0, 17.82], [-7.59, 2.22, 19.21], [-0.0, 0.01, 20.3], [-5.72, 1.07, 20.77], [-5.79, 3.25, 22.4], [-5.6, 1.11, 22.98], [-7.08, 2.62, 24.52], [-1.89, 1.1, 6.6], [-3.79, 2.19, 7.66], [-3.78, 0.0, 8.23], [-3.79, 2.19, 9.92], [-5.68, 3.28, 10.48], [-1.89, 1.09, 11.54], [-1.89, 3.28, 12.9], [-1.89, 1.09, 13.94], [-3.79, 2.19, 14.5], [-1.89, 1.09, 16.22], [-3.79, 2.19, 16.77], [-3.79, 0.0, 17.82], [-3.78, 2.16, 19.22], [-5.71, 3.28, 20.17], [-1.86, 1.09, 20.88], [-1.85, 3.35, 22.64], [-2.01, 0.98, 23.19], [-3.85, 2.15, 23.82], [-3.78, 4.38, 6.6], [-5.68, 5.46, 7.66], [-5.68, 3.28, 8.23], [-5.68, 5.47, 9.92], [-5.68, -3.28, 10.48], [-3.79, 4.37, 11.54], [-3.79, 6.56, 12.9], [-3.79, 4.37, 13.94], [-5.68, 5.46, 14.5], [-3.79, 4.37, 16.22], [-5.68, 5.46, 16.77], [-5.68, 3.28, 17.82], [-5.68, 5.44, 19.2], [-5.73, -3.23, 20.21], [-3.8, 4.31, 20.79], [-3.7, 6.49, 22.41], [-3.93, 4.28, 23.04], [-5.71, 5.53, 23.87], [-7.57, 4.38, 6.6], [-7.57, -4.37, 7.66], [-9.46, 3.28, 8.23], [-7.57, -4.37, 9.92], [-1.89, 3.28, 10.48], [-7.57, 4.37, 11.54], [-5.68, -3.28, 12.9], [-7.57, 4.37, 13.94], [-7.57, -4.37, 14.5], [-7.57, 4.37, 16.22], [-7.57, -4.37, 16.77], [-9.47, 3.28, 17.82], [-7.59, -4.34, 19.23], [-1.87, 3.27, 20.32], [-7.61, 4.44, 20.81], [-5.76, -3.17, 22.57], [-7.52, 4.46, 23.01], [-7.72, -4.24, 24.55], [-7.57, -2.18, 6.6], [-1.89, 5.46, 7.66], [-1.89, 3.28, 8.23], [-1.89, 5.47, 9.92], [-3.79, 6.56, 10.48], [-7.57, -2.19, 11.54], [-7.57, -0.0, 12.9], [-7.57, -2.19, 13.94], [-1.89, 5.46, 14.5], [-7.57, -2.19, 16.22], [-1.89, 5.46, 16.77], [-1.89, 3.28, 17.82], [-1.89, 5.47, 19.22], [-3.74, 6.52, 20.21], [-7.59, -2.12, 20.88], [-7.55, -0.01, 22.81], [-7.58, -2.18, 23.22], [-2.87, 5.65, 24.63], [-1.89, 7.65, 6.6], [-1.89, -1.09, 7.66], [-3.78, 6.56, 8.23], [-1.89, -1.09, 9.92], [-3.79, 0.0, 10.48], [-1.89, 7.65, 11.54], [-1.89, 9.84, 12.9], [-1.89, 7.65, 13.94], [-1.89, -1.09, 14.5], [-1.89, 7.65, 16.22], [-1.89, -1.09, 16.77], [-3.79, 6.56, 17.82], [-1.86, -1.09, 19.24], [-3.77, -0.01, 20.18], [-1.83, 7.68, 20.88], [-9.39, 3.31, 22.7], [-1.95, 7.66, 23.22], [-1.94, -1.21, 23.97], [-3.29, 6.14, 43.61], [-3.78, -0.94, 43.62], [-2.4, 7.43, 43.32], [-2.37, -0.25, 43.32], [-6.65, 5.64, 43.8], [-6.0, 0.46, 42.73], [-3.28, 4.94, 42.45], [-4.96, -0.76, 42.46], [-4.87, 4.19, 42.25], [-5.93, -2.23, 42.26], [-4.2, -0.45, 40.89], [-2.86, 5.65, 40.88], [-3.1, 0.89, 40.78], [-1.38, 6.54, 40.78], [-7.7, -1.01, 40.58], [-4.93, 7.13, 40.0], [-4.22, -1.65, 39.65], [-4.05, 5.8, 39.65], [-5.73, -2.5, 39.5], [-5.11, 4.42, 39.5], [-3.23, 6.08, 38.15], [-3.83, -0.88, 38.16], [-2.17, 7.45, 38.01], [-2.32, -0.03, 38.01], [-6.81, 5.5, 37.66], [-5.86, 0.58, 37.26], [-3.26, 4.89, 36.9], [-5.01, -0.74, 36.9], [-4.77, 4.04, 36.76], [-6.07, -2.12, 36.76], [-4.18, -0.47, 35.41], [-2.88, 5.68, 35.41], [-3.12, 0.89, 35.27], [-1.37, 6.53, 35.27], [-7.76, -1.06, 34.91], [-4.92, 7.14, 34.51], [-4.21, -1.67, 34.16], [-4.06, 5.81, 34.16], [-5.72, -2.52, 34.02], [-5.12, 4.44, 34.02], [-3.23, 6.08, 32.66], [-3.83, -0.88, 32.66], [-2.17, 7.45, 32.52], [-2.32, -0.03, 32.52], [-6.81, 5.5, 32.17], [-5.86, 0.58, 31.77], [-3.26, 4.89, 31.41], [-5.01, -0.74, 31.41], [-4.77, 4.04, 31.27], [-6.07, -2.12, 31.27], [-4.16, -0.5, 29.93], [-2.91, 5.73, 29.95], [-3.12, 0.89, 29.77], [-1.37, 6.54, 29.76], [-3.99, 2.22, 29.44], [-4.89, 7.18, 28.8], [-4.24, -1.64, 28.62], [-4.04, 5.81, 28.64], [-5.7, -2.56, 28.54], [-5.15, 4.48, 28.55], [-3.02, 5.93, 27.24], [-4.04, -0.67, 27.18], [-2.18, 7.44, 27.01], [-2.41, 0.01, 26.97], [-6.85, 5.43, 26.63], [-1.81, 3.85, 25.77], [-3.16, 4.74, 26.04], [-5.27, -0.77, 25.98], [-4.6, 3.99, 25.86], [-6.24, -2.09, 25.82], [-7.08, 2.86, 43.61], [-7.56, -4.22, 43.62], [-6.18, 4.16, 43.32], [-6.16, -3.53, 43.32], [-2.86, 8.91, 43.8], [-2.22, 3.74, 42.73], [-7.06, 1.66, 42.45], [-1.18, 2.52, 42.46], [-8.65, 0.91, 42.25], [-2.15, 1.05, 42.26], [-7.98, -3.73, 40.89], [-6.65, 2.37, 40.88], [-6.89, -2.39, 40.78], [-5.16, 3.26, 40.78], [-3.91, 2.27, 40.58], [-8.71, 3.85, 40.0], [-0.43, 1.63, 39.65], [-7.84, 2.53, 39.65], [-1.95, 0.78, 39.5], [-8.89, 1.14, 39.5], [-7.02, 2.8, 38.15], [-7.61, -4.16, 38.16], [-5.96, 4.17, 38.01], [-6.1, -3.31, 38.01], [-3.02, 8.78, 37.66], [-2.08, 3.86, 37.26], [-7.05, 1.61, 36.9], [-1.22, 2.53, 36.9], [-8.56, 0.76, 36.76], [-2.28, 1.16, 36.76], [-7.97, -3.75, 35.41], [-6.67, 2.4, 35.41], [-6.9, -2.38, 35.27], [-5.16, 3.25, 35.27], [-3.97, 2.22, 34.91], [-8.7, 3.86, 34.51], [-0.43, 1.61, 34.16], [-7.85, 2.53, 34.16], [-1.93, 0.76, 34.02], [-8.91, 1.16, 34.02], [-7.02, 2.8, 32.66], [-7.61, -4.16, 32.66], [-5.96, 4.17, 32.52], [-6.1, -3.31, 32.52], [-3.02, 8.78, 32.17], [-2.08, 3.86, 31.77], [-7.05, 1.61, 31.41], [-1.22, 2.53, 31.41], [-8.56, 0.76, 31.27], [-2.28, 1.16, 31.27], [-7.95, -3.79, 29.93], [-6.67, 2.41, 29.93], [-6.89, -2.41, 29.77], [-5.17, 3.27, 29.77], [-7.78, -1.1, 29.45], [-8.71, 3.82, 28.99], [-0.44, 1.58, 28.67], [-7.82, 2.52, 28.64], [-1.97, 0.78, 28.51], [-8.86, 1.15, 28.5], [-6.92, 2.76, 27.17], [-7.6, -4.16, 27.21], [-5.84, 4.16, 26.96], [-6.1, -3.29, 26.99], [-3.34, 8.55, 26.87], [-5.98, 0.68, 25.59], [-7.25, 1.67, 25.9], [-1.16, 2.37, 25.96], [-8.74, 1.0, 25.67], [-2.13, 1.07, 25.71]], "relaxed_positions_A": [[-3.78, -2.18, 6.6], [-5.68, -1.09, 7.66], [-5.68, -3.28, 8.23], [-5.68, -1.09, 9.92], [-7.57, 0.0, 10.48], [-3.79, -2.19, 11.54], [-3.79, 0.0, 12.9], [-3.79, -2.19, 13.94], [-5.68, -1.09, 14.5], [-3.79, -2.19, 16.22], [-5.68, -1.09, 16.77], [-5.68, -3.28, 17.82], [-5.69, -1.1, 19.17], [-7.6, 0.0, 20.27], [-3.78, -2.26, 20.72], [-3.82, -0.07, 22.33], [-3.69, -2.27, 22.92], [-4.36, -0.74, 24.54], [-5.68, 1.1, 6.6], [-7.57, 2.19, 7.66], [-7.57, 0.0, 8.23], [-7.57, 2.19, 9.92], [-0.0, 0.0, 10.48], [-5.68, 1.09, 11.54], [-5.68, 3.28, 12.9], [-5.68, 1.09, 13.94], [-7.57, 2.19, 14.5], [-5.68, 1.09, 16.22], [-7.57, 2.19, 16.77], [-7.57, 0.0, 17.82], [-7.59, 2.22, 19.18], [-0.0, 0.0, 20.3], [-5.72, 1.07, 20.75], [-5.8, 3.25, 22.38], [-5.6, 1.11, 22.98], [-7.07, 2.61, 24.46], [-1.89, 1.1, 6.6], [-3.79, 2.19, 7.66], [-3.78, 0.0, 8.23], [-3.79, 2.19, 9.92], [-5.68, 3.28, 10.48], [-1.89, 1.09, 11.54], [-1.89, 3.28, 12.9], [-1.89, 1.09, 13.94], [-3.79, 2.19, 14.5], [-1.89, 1.09, 16.22], [-3.79, 2.19, 16.77], [-3.79, 0.0, 17.82], [-3.78, 2.16, 19.18], [-5.71, 3.28, 20.17], [-1.87, 1.09, 20.85], [-1.84, 3.35, 22.63], [-2.01, 0.97, 23.19], [-3.85, 2.14, 23.76], [-3.78, 4.38, 6.6], [-5.68, 5.46, 7.66], [-5.68, 3.28, 8.23], [-5.68, 5.47, 9.92], [-5.68, -3.28, 10.48], [-3.79, 4.37, 11.54], [-3.79, 6.56, 12.9], [-3.79, 4.37, 13.94], [-5.68, 5.46, 14.5], [-3.79, 4.37, 16.22], [-5.68, 5.46, 16.77], [-5.68, 3.28, 17.82], [-5.68, 5.43, 19.16], [-5.74, -3.22, 20.22], [-3.81, 4.3, 20.78], [-3.7, 6.49, 22.39], [-3.94, 4.28, 23.05], [-5.72, 5.53, 23.82], [-7.57, 4.38, 6.6], [-7.57, -4.37, 7.66], [-9.46, 3.28, 8.23], [-7.57, -4.37, 9.92], [-1.89, 3.28, 10.48], [-7.57, 4.37, 11.54], [-5.68, -3.28, 12.9], [-7.57, 4.37, 13.94], [-7.57, -4.37, 14.5], [-7.57, 4.37, 16.22], [-7.57, -4.37, 16.77], [-9.47, 3.28, 17.82], [-7.59, -4.34, 19.2], [-1.87, 3.27, 20.33], [-7.61, 4.45, 20.8], [-5.77, -3.17, 22.55], [-7.54, 4.47, 23.01], [-7.69, -4.26, 24.49], [-7.57, -2.18, 6.6], [-1.89, 5.46, 7.66], [-1.89, 3.28, 8.23], [-1.89, 5.47, 9.92], [-3.79, 6.56, 10.48], [-7.57, -2.19, 11.54], [-7.57, 0.0, 12.9], [-7.57, -2.19, 13.94], [-1.89, 5.46, 14.5], [-7.57, -2.19, 16.22], [-1.89, 5.46, 16.77], [-1.89, 3.28, 17.82], [-1.89, 5.47, 19.2], [-3.74, 6.52, 20.21], [-7.59, -2.13, 20.85], [-7.55, -0.01, 22.75], [-7.58, -2.18, 23.26], [-2.83, 5.66, 24.58], [-1.89, 7.65, 6.6], [-1.89, -1.09, 7.66], [-3.78, 6.56, 8.23], [-1.89, -1.09, 9.92], [-3.79, 0.0, 10.48], [-1.89, 7.65, 11.54], [-1.89, 9.84, 12.9], [-1.89, 7.65, 13.94], [-1.89, -1.09, 14.5], [-1.89, 7.65, 16.22], [-1.89, -1.09, 16.77], [-3.79, 6.56, 17.82], [-1.86, -1.09, 19.2], [-3.77, -0.01, 20.17], [-1.84, 7.68, 20.86], [-9.39, 3.3, 22.66], [-1.95, 7.65, 23.23], [-1.94, -1.22, 23.93], [-3.26, 6.15, 43.56], [-3.75, -0.94, 43.57], [-2.37, 7.44, 43.26], [-2.34, -0.24, 43.26], [-6.63, 5.64, 43.75], [-5.98, 0.47, 42.68], [-3.25, 4.95, 42.4], [-4.94, -0.75, 42.4], [-4.84, 4.2, 42.2], [-5.91, -2.22, 42.21], [-4.17, -0.45, 40.84], [-2.84, 5.66, 40.83], [-3.08, 0.89, 40.73], [-1.35, 6.55, 40.73], [-7.67, -1.0, 40.53], [-4.9, 7.13, 39.95], [-4.19, -1.64, 39.6], [-4.03, 5.81, 39.6], [-5.71, -2.49, 39.45], [-5.08, 4.43, 39.45], [-3.21, 6.09, 38.1], [-3.8, -0.87, 38.1], [-2.15, 7.46, 37.96], [-2.29, -0.02, 37.96], [-6.78, 5.5, 37.61], [-5.84, 0.59, 37.21], [-3.24, 4.9, 36.85], [-4.99, -0.74, 36.85], [-4.75, 4.05, 36.71], [-6.05, -2.11, 36.71], [-4.16, -0.47, 35.36], [-2.86, 5.69, 35.36], [-3.09, 0.9, 35.22], [-1.35, 6.54, 35.22], [-7.73, -1.05, 34.86], [-4.89, 7.14, 34.46], [-4.19, -1.66, 34.11], [-4.04, 5.82, 34.11], [-5.69, -2.51, 33.96], [-5.1, 4.45, 33.97], [-3.21, 6.09, 32.61], [-3.8, -0.87, 32.61], [-2.15, 7.46, 32.47], [-2.29, -0.02, 32.47], [-6.78, 5.5, 32.11], [-5.84, 0.59, 31.72], [-3.24, 4.9, 31.36], [-4.99, -0.74, 31.36], [-4.75, 4.05, 31.22], [-6.05, -2.11, 31.22], [-4.14, -0.49, 29.87], [-2.88, 5.73, 29.89], [-3.1, 0.9, 29.72], [-1.34, 6.54, 29.72], [-3.95, 2.23, 29.37], [-4.86, 7.2, 28.74], [-4.22, -1.63, 28.58], [-4.02, 5.82, 28.6], [-5.68, -2.55, 28.47], [-5.12, 4.48, 28.49], [-3.0, 5.93, 27.19], [-4.02, -0.67, 27.12], [-2.16, 7.45, 26.96], [-2.39, 0.01, 26.92], [-6.82, 5.44, 26.53], [-1.78, 3.85, 25.67], [-3.13, 4.74, 26.0], [-5.26, -0.76, 25.93], [-4.57, 4.0, 25.77], [-6.22, -2.09, 25.72], [-7.05, 2.87, 43.56], [-7.54, -4.22, 43.57], [-6.16, 4.16, 43.26], [-6.13, -3.52, 43.26], [-2.84, 8.92, 43.75], [-2.19, 3.75, 42.68], [-7.04, 1.67, 42.4], [-1.15, 2.52, 42.4], [-8.63, 0.92, 42.2], [-2.12, 1.06, 42.21], [-7.96, -3.72, 40.84], [-6.62, 2.38, 40.83], [-6.86, -2.38, 40.73], [-5.14, 3.27, 40.73], [-3.89, 2.28, 40.53], [-8.69, 3.85, 39.95], [-0.41, 1.63, 39.6], [-7.81, 2.53, 39.6], [-1.92, 0.79, 39.45], [-8.87, 1.15, 39.45], [-6.99, 2.81, 38.1], [-7.59, -4.15, 38.1], [-5.93, 4.18, 37.96], [-6.08, -3.3, 37.96], [-3.0, 8.78, 37.61], [-2.05, 3.86, 37.21], [-7.03, 1.62, 36.85], [-1.2, 2.54, 36.85], [-8.53, 0.77, 36.71], [-2.26, 1.17, 36.71], [-7.94, -3.75, 35.36], [-6.64, 2.41, 35.36], [-6.88, -2.38, 35.22], [-5.13, 3.26, 35.22], [-3.94, 2.22, 34.86], [-8.68, 3.86, 34.46], [-0.4, 1.62, 34.11], [-7.83, 2.54, 34.11], [-1.91, 0.77, 33.96], [-8.89, 1.17, 33.97], [-6.99, 2.81, 32.61], [-7.59, -4.15, 32.61], [-5.93, 4.18, 32.47], [-6.08, -3.3, 32.47], [-3.0, 8.78, 32.11], [-2.05, 3.86, 31.72], [-7.03, 1.62, 31.36], [-1.2, 2.54, 31.36], [-8.53, 0.77, 31.22], [-2.26, 1.17, 31.22], [-7.93, -3.77, 29.87], [-6.64, 2.41, 29.87], [-6.87, -2.4, 29.72], [-5.14, 3.28, 29.72], [-7.74, -1.08, 29.37], [-8.68, 3.84, 28.94], [-0.41, 1.59, 28.62], [-7.79, 2.53, 28.6], [-1.94, 0.78, 28.45], [-8.84, 1.16, 28.44], [-6.9, 2.78, 27.11], [-7.58, -4.15, 27.15], [-5.81, 4.17, 26.9], [-6.07, -3.29, 26.92], [-3.32, 8.56, 26.78], [-5.97, 0.68, 25.52], [-7.24, 1.67, 25.86], [-1.14, 2.37, 25.92], [-8.73, 1.0, 25.6], [-2.11, 1.07, 25.64]], "largest_force_eV_per_A": 0.069}, "notes_on_the_results": {"warnings": ["The interface has rearranged, moving an atom of F in YOF by 1.4 Å. The work includes that, and another search could end elsewhere."]}, "run_times": ["structure search with the learned potential PET-MAD and D3 (266 atoms): 1,138 s on 16 vCPUs (AMD EPYC).", "r²SCAN+rVV10 potentials and edges of a bulk crystal in our DFT code, 2 runs (6 to 10 atoms): 11 to 12 s each on 16 vCPUs (AMD EPYC).", "HSE06 band edges of a bulk crystal in our DFT code, 2 runs (6 to 10 atoms): 7 to 9 s each on 16 vCPUs (AMD EPYC).", "r²SCAN+rVV10 relaxation of a slab in our DFT code, 5 runs (126 to 266 atoms): 60 to 779 s each on 16 vCPUs (AMD EPYC, Intel Xeon).", "r²SCAN+rVV10 single point of a slab in our DFT code, 2 runs (266 atoms): 260 to 331 s each on 60 vCPUs (AMD EPYC).", "r²SCAN+rVV10 single point of a slab in our DFT code, 3 runs (126 to 140 atoms): 87 to 166 s each on 16 vCPUs (AMD EPYC)."]}